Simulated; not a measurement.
{"material": "Im-3m Cs(100) on C2/m GaTe(20-1)", "family": "metals on semiconductors and insulators", "design": {"substrate": "GaTe", "film": "Cs", "fit": 1}, "method": "One abrupt interface between two stoichiometric slabs in vacuum, at 0 K, with the film strained to the substrate. Indices are on the axes of each space group's standard setting. Each crystal was relaxed beforehand in r²SCAN+rVV10 in VASP. The learned potential PET-MAD ranked its faces and endings, and with D3 chose the arrangement, and but for magnetic metals and some other magnets set the film's thinning and inner displacements and each slab's far face, which DFT holds as they are. r²SCAN+rVV10 in our DFT code (PAW, 480 eV, dipole correction) relaxed up to 6 Å on each side of the interface, and the same atoms of each slab alone, for up to three pairs of endings. The values are those of the pair with the highest work of separation less the cost of its two cuts, which is the potential's less what the bare slabs gain in DFT. Band edges are those of the unstrained bulk crystals in HSE06, plus any spin–orbit shift from r²SCAN in VASP, lined up by the atoms' potentials in each slab's middle, and followed to the interface along any field there.", "check_against_measurements": {"summary": "The barriers were compared with published measurements on 249 pairs, whatever face was measured and with a pair's two barriers related by its measured gap, and were 0.45 eV off for electrons and 0.53 for holes (root mean square), with the largest misses on wide gaps. Their differences between two substrates under one metal beat predicting none, though for electrons only narrowly without the gaps of over 5 eV, but those between two metals on one substrate didn't: they were 0.44 eV off against 0.38, though 70% of those measured at 0.2 eV or more had the right sign. The works were compared with those of 62 pairs, mostly from liquid drops on ceramics or glass and then raised by 28% (the median by which the solid metals' calculated surface energies exceed their liquids' measured surface tensions), and were 0.76 J/m² too high on average, most of all on nitrides, SiC and diamond, and their differences were worse than predicting none (1.04 against 0.54 J/m²). The dipole is unchecked. Where two metals' barriers were calculated to differ by 0.65 eV or more, the measured difference was typically a third of that, so a ranking of metals is the calculation's, and may not hold in real contacts. The 25 electron barriers that were calculated at 0.6 eV or less, with 1.5 eV or more for holes, were 0.5 eV too low on average. About a fifth of the library was added after this comparison: most of its magnets, ordered alloys and semimetals, every crystal of over 24 atoms, and those with Pr, Nd or a noble gas. Eleven electron barriers with those metals, seven of them Cr's, were then 0.77 eV off, or 0.43 without Cr on BN, which was 2.2 eV too low. Three more were stopped unfinished.", "properties": {"electron barrier": {"bar": "missed, with an error in a change of substrate of 0.63 eV, against a bar of 0.40 and 1.31 for predicting no change", "least_change_taken_as_resolved": "0.65 eV"}, "hole barrier": {"bar": "missed, with an error in a change of substrate of 0.80 eV, against a bar of 0.40 and 1.71 for predicting no change", "least_change_taken_as_resolved": "0.8 eV"}}, "failed": {"a barrier's change between two metals on one substrate": "an error of 0.44 eV, against a bar of 0.40 and 0.38 for predicting no change", "work of separation": "an error in a change of 1.04 J/m², against a bar of 0.45 and 0.54 for predicting no change"}}, "known_limit": "Against measurements of liquid metals on crystals with a gap, this method's works of separation did worse than predicting no change. They are those of ideal, clean faces, and can be many times the measured ones, above all on diamond, SiC and nitrides. Our DFT code often warns that a k-mesh, which is shifted off Γ, lacks the crystal's symmetry. For 107 bulk crystals with that warning, the HSE06 gaps were within 0.1 eV of VASP's. Its effect on the slabs is untested.", "warnings": ["Nothing tests how far the two crystals would react in time, or whether this interface could be grown. Other faces, endings or oxygen contents can give very different values."], "caution": "Some of these results are doubtful; see the notes after them.", "substrate": {"formula": "GaTe", "space_group": "C2/m", "lattice_lengths_A": [17.613, 4.071, 10.493], "face": "(20-1)", "cells_in_the_ending": 1, "outer_planes_before_relaxing": "Te, Te₂ at 0.8 Å, Ga₂ at 1.5 Å, Ga at 2.4 Å", "on_the_relaxed_bare_face": "each element's outermost atom lies at a depth of 0.0 Å for Te and 1.3 Å for Ga", "hse06_gap_eV": 1.65, "r2scan_rvv10_gap_without_spin_orbit_coupling_eV": 1.33, "spin_orbit_coupling_included": true, "bare_ionisation_energy_eV": 5.04, "bare_electron_affinity_eV": 3.39}, "film": {"formula": "Cs", "space_group": "Im-3m", "lattice_lengths_A": [6.161, 6.161, 6.161], "face": "(100)", "cells_in_the_ending": 1, "outer_planes_before_relaxing": "Cs, Cs at 3.1 Å", "note": "The lattice lengths are the unstrained crystal's, and the bare levels the strained film's.", "bare_work_function_eV": 2.05}, "fit": "4 cells of Cs(100) on 3 of GaTe(20-1), with [010] along [010], in 144.6 Å² and 124 atoms; the film is strained by −0.9% and −3.9% in the plane and +0.5% along its normal", "values": {"electron_barrier_eV": 0.55, "hole_barrier_eV": 1.1, "work_of_separation_J_per_m2": 0.64, "shortest_distance_across_A": 3.5, "interface_dipole_eV": -1.89}, "standard_errors": {}, "definitions": {"electron_barrier_eV": "The substrate's conduction edge less the Fermi level.", "hole_barrier_eV": "The Fermi level less the substrate's valence edge.", "work_of_separation_J_per_m2": "The energy to part the interface into two relaxed slabs, with the film still strained.", "shortest_distance_across_A": "The shortest distance between an atom of the substrate and one of the film.", "interface_dipole_eV": "How far joining raises the film's levels against the substrate's, from where a common vacuum level puts them."}, "search": ["the learned potential PET-MAD, with D3's dispersion, relaxed 32 placings, and has a work of separation of 0.43 J/m² for this one", "GaTe ends, before relaxing and in one cell of its face, in Te, Te₂ at 0.8 Å, Ga₂ at 1.5 Å, Ga at 2.4 Å"], "other_endings": [], "bonding": "shortest distance across 3.50 Å (Cs–Te, the film's atom first); contacts within 1.17 times their covalent radii and 0.7 Å of both atoms' shortest: Cs–Te 13.1 per nm² at 3.50–4.07 Å, Cs–Ga 2.1 per nm² at 3.80–4.19 Å", "structure": {"cell_A": [[-12.214, 0.0, 0.0], [-6.107, -11.842, 0.0], [0.0, 0.0, 44.8]], "symbols": "Te Te Te Ga Ga Ga Ga Ga Ga Te Te Te Te Te Te Ga Ga Ga Ga Ga Ga Te Te Te Te Te Te Ga Ga Ga Ga Ga Ga Te Te Te Te Te Te Ga Ga Ga Ga Ga Ga Te Te Te Te Te Te Ga Ga Ga Ga Ga Ga Te Te Te Te Te Te Ga Ga Ga Ga Ga Ga Te Te Te Te Te Te Ga Ga Ga Ga Ga Ga Te Te Te Te Te Te Ga Ga Ga Ga Ga Ga Te Te Te Te Te Te Ga Ga Ga Ga Ga Ga Te Te Te Cs Cs Cs Cs Cs Cs Cs Cs Cs Cs Cs Cs Cs Cs Cs Cs", "substrate_atoms": 108, "positions_from_the_learned_potential_A": [[-10.18, -2.72, 6.73], [-10.18, -10.89, 7.46], [-12.22, -6.37, 7.56], [-12.22, -1.63, 8.08], [-10.18, -4.82, 8.35], [-12.22, -10.27, 9.09], [-12.21, -7.94, 9.75], [-12.21, -1.55, 10.5], [-10.18, -4.72, 10.76], [-10.18, -0.01, 11.27], [-10.18, -7.31, 11.38], [-12.21, -3.64, 12.12], [-10.18, -10.0, 14.27], [-12.21, -6.33, 15.01], [-10.18, -1.79, 15.12], [-12.21, -8.92, 15.61], [-12.21, -0.24, 15.9], [-10.18, -5.72, 16.64], [-10.18, -3.38, 17.3], [-12.21, -8.85, 18.03], [-12.21, -0.17, 18.32], [-10.18, -7.3, 18.81], [-12.21, -2.76, 18.93], [-12.21, -10.94, 19.66], [-12.21, -5.45, 21.81], [-10.18, -1.78, 22.55], [-10.16, -9.11, 22.67], [-10.17, -4.37, 23.16], [-12.2, -7.55, 23.39], [-12.22, -1.15, 24.18], [-10.12, -10.66, 24.88], [-10.18, -4.23, 25.58], [-12.2, -7.4, 25.83], [-12.26, -2.75, 26.42], [-12.21, -10.04, 26.5], [-10.14, -6.34, 27.25], [-6.11, -2.72, 6.73], [-6.11, -10.89, 7.46], [-8.14, -6.37, 7.56], [-8.15, -1.63, 8.08], [-6.11, -4.82, 8.35], [-8.15, -10.27, 9.09], [-8.14, -7.94, 9.75], [-8.14, -1.55, 10.5], [-6.11, -4.72, 10.76], [-6.11, -0.01, 11.27], [-6.11, -7.31, 11.38], [-8.14, -3.64, 12.12], [-6.11, -10.0, 14.27], [-8.14, -6.33, 15.01], [-6.11, -1.79, 15.12], [-8.14, -8.92, 15.61], [-8.14, -0.24, 15.9], [-6.11, -5.72, 16.64], [-6.11, -3.38, 17.3], [-8.14, -8.85, 18.03], [-8.14, -0.17, 18.32], [-6.11, -7.3, 18.81], [-8.14, -2.76, 18.93], [-8.14, -10.94, 19.66], [-8.14, -5.45, 21.81], [-6.11, -1.78, 22.55], [-6.11, -9.11, 22.68], [-6.12, -4.38, 23.16], [-8.14, -7.54, 23.43], [-8.14, -1.16, 24.17], [-6.16, -10.66, 24.89], [-6.1, -4.23, 25.59], [-8.14, -7.49, 25.85], [-8.15, -2.66, 26.48], [-8.14, -10.07, 26.67], [-6.15, -6.34, 27.26], [-2.04, -2.72, 6.73], [-14.25, -10.89, 7.46], [-4.07, -6.37, 7.56], [-4.07, -1.63, 8.08], [-14.26, -4.82, 8.35], [-16.29, -10.27, 9.09], [-16.29, -7.94, 9.75], [-4.07, -1.55, 10.5], [-14.25, -4.72, 10.76], [-2.04, -0.01, 11.27], [-14.25, -7.31, 11.38], [-4.07, -3.64, 12.12], [-14.25, -10.0, 14.27], [-4.07, -6.33, 15.01], [-2.04, -1.79, 15.12], [-16.28, -8.92, 15.61], [-4.07, -0.24, 15.9], [-14.25, -5.72, 16.64], [-2.04, -3.38, 17.3], [-16.28, -8.85, 18.03], [-4.07, -0.17, 18.32], [-14.25, -7.3, 18.81], [-4.07, -2.76, 18.93], [-16.28, -10.94, 19.66], [-4.07, -5.45, 21.81], [-2.04, -1.78, 22.55], [-14.25, -9.08, 22.64], [-14.25, -4.38, 23.13], [-4.08, -7.55, 23.4], [-4.07, -1.15, 24.18], [-14.25, -10.66, 24.83], [-14.25, -4.33, 25.57], [-4.09, -7.4, 25.84], [-4.02, -2.74, 26.42], [-16.29, -10.04, 26.51], [-14.25, -6.4, 27.31], [-14.24, -10.81, 38.07], [-5.1, -7.85, 34.85], [-14.27, -11.08, 32.87], [-11.81, -8.28, 29.84], [-8.13, -10.81, 38.07], [-11.21, -7.85, 34.85], [-8.17, -10.84, 31.88], [-4.44, -8.24, 29.85], [-14.24, -4.89, 38.07], [-5.1, -1.93, 34.85], [-14.26, -4.22, 30.79], [-10.61, -0.94, 29.07], [-8.13, -4.89, 38.07], [-11.21, -1.93, 34.85], [-8.15, -4.94, 30.5], [-5.74, -0.95, 29.04]], "relaxed_positions_A": [[-10.18, -2.72, 6.73], [-10.18, -10.89, 7.46], [-12.22, -6.37, 7.56], [-12.22, -1.63, 8.08], [-10.18, -4.82, 8.35], [-12.22, -10.27, 9.09], [-12.21, -7.94, 9.75], [-12.21, -1.55, 10.5], [-10.18, -4.72, 10.76], [-10.18, -0.01, 11.27], [-10.18, -7.31, 11.38], [-12.21, -3.64, 12.12], [-10.18, -10.0, 14.27], [-12.21, -6.33, 15.01], [-10.18, -1.79, 15.12], [-12.21, -8.92, 15.61], [-12.21, -0.24, 15.9], [-10.18, -5.72, 16.64], [-10.18, -3.38, 17.3], [-12.21, -8.85, 18.03], [-12.21, -0.17, 18.32], [-10.18, -7.3, 18.81], [-12.21, -2.76, 18.93], [-12.21, -10.94, 19.66], [-12.21, -5.45, 21.81], [-10.18, -1.78, 22.55], [-10.0, -9.07, 22.61], [-10.19, -4.37, 23.09], [-12.07, -7.58, 23.41], [-12.26, -1.07, 24.12], [-10.09, -10.65, 24.74], [-10.29, -4.24, 25.5], [-12.47, -7.47, 25.79], [-12.39, -2.79, 26.23], [-12.15, -10.11, 26.31], [-10.37, -6.29, 27.17], [-6.11, -2.72, 6.73], [-6.11, -10.89, 7.46], [-8.14, -6.37, 7.56], [-8.15, -1.63, 8.08], [-6.11, -4.82, 8.35], [-8.15, -10.27, 9.09], [-8.14, -7.94, 9.75], [-8.14, -1.55, 10.5], [-6.11, -4.72, 10.76], [-6.11, -0.01, 11.27], [-6.11, -7.31, 11.38], [-8.14, -3.64, 12.12], [-6.11, -10.0, 14.27], [-8.14, -6.33, 15.01], [-6.11, -1.79, 15.12], [-8.14, -8.92, 15.61], [-8.14, -0.24, 15.9], [-6.11, -5.72, 16.64], [-6.11, -3.38, 17.3], [-8.14, -8.85, 18.03], [-8.14, -0.17, 18.32], [-6.11, -7.3, 18.81], [-8.14, -2.76, 18.93], [-8.14, -10.94, 19.66], [-8.14, -5.45, 21.81], [-6.11, -1.78, 22.55], [-5.84, -8.76, 23.04], [-6.06, -4.39, 23.1], [-8.09, -7.47, 23.53], [-8.14, -1.1, 24.1], [-6.02, -10.61, 24.92], [-6.15, -4.29, 25.53], [-8.18, -7.33, 25.97], [-8.21, -2.7, 26.29], [-8.17, -10.01, 26.51], [-6.2, -6.2, 27.29], [-2.04, -2.72, 6.73], [-14.25, -10.89, 7.46], [-4.07, -6.37, 7.56], [-4.07, -1.63, 8.08], [-14.26, -4.82, 8.35], [-16.29, -10.27, 9.09], [-16.29, -7.94, 9.75], [-4.07, -1.55, 10.5], [-14.25, -4.72, 10.76], [-2.04, -0.01, 11.27], [-14.25, -7.31, 11.38], [-4.07, -3.64, 12.12], [-14.25, -10.0, 14.27], [-4.07, -6.33, 15.01], [-2.04, -1.79, 15.12], [-16.28, -8.92, 15.61], [-4.07, -0.24, 15.9], [-14.25, -5.72, 16.64], [-2.04, -3.38, 17.3], [-16.28, -8.85, 18.03], [-4.07, -0.17, 18.32], [-14.25, -7.3, 18.81], [-4.07, -2.76, 18.93], [-16.28, -10.94, 19.66], [-4.07, -5.45, 21.81], [-2.04, -1.78, 22.55], [-14.25, -8.96, 22.71], [-14.29, -4.39, 23.19], [-3.73, -7.27, 24.2], [-4.05, -1.13, 24.09], [-14.27, -10.63, 24.74], [-14.43, -4.59, 25.64], [-2.43, -6.81, 26.69], [-4.1, -2.71, 26.25], [-16.19, -10.19, 26.5], [-14.82, -7.51, 29.27], [-14.43, -10.83, 38.31], [-5.29, -7.87, 35.1], [-14.61, -10.16, 32.19], [-11.34, -8.62, 29.66], [-8.33, -10.83, 38.31], [-11.4, -7.87, 35.1], [-8.41, -11.21, 32.58], [-5.92, -9.0, 29.37], [-14.43, -4.91, 38.31], [-5.29, -1.95, 35.1], [-14.36, -3.94, 29.39], [-10.53, -1.16, 28.87], [-8.33, -4.91, 38.31], [-11.4, -1.95, 35.1], [-8.26, -5.03, 30.41], [-5.99, -1.02, 28.84]], "largest_force_eV_per_A": 0.06}, "notes_on_the_results": {"warnings": ["The joined cell has rearranged, moving an atom of Te in GaTe by 2.4 Å and an atom of Cs in Cs by 2.7 Å, and another search could end elsewhere.", "The crystals have begun to react or mix, and the values include that. These atoms have lost at least half of their shortest bonds to their own crystal, and are bonded to the other: 1 Te of GaTe (from Ga to Cs).", "In the joined cell, through much of the slab of Cs, some distances between neighbours have changed by about 0.6 Å beyond any strain, so it may no longer have the structure that is named."]}, "run_times": ["structure search with the learned potential PET-MAD and D3 (124 atoms): 208 s on 16 vCPUs (AMD EPYC).", "r²SCAN+rVV10 potentials and edges of a bulk crystal in our DFT code (12 atoms): 12 s on 16 vCPUs (Intel Xeon).", "HSE06 band edges of a bulk crystal in our DFT code (12 atoms): 23 s on 16 vCPUs (Intel Xeon).", "r²SCAN+rVV10 relaxation of a slab in our DFT code, 4 runs (16 to 124 atoms): 63 to 3,878 s each on 16 vCPUs (AMD EPYC).", "r²SCAN+rVV10 single point of a slab in our DFT code (124 atoms): 1,753 s on 60 vCPUs (Intel Xeon).", "r²SCAN+rVV10 relaxation of a slab in our DFT code (108 atoms): 275 s on 16 vCPUs (AMD EPYC).", "r²SCAN+rVV10 single point of a slab in our DFT code (108 atoms): 303 s on 16 vCPUs (AMD EPYC).", "r²SCAN+rVV10 single point of a slab in our DFT code (16 atoms): 109 s on 16 vCPUs (AMD EPYC)."]}